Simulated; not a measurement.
{"material": "Cmcm HfGe₂(010) on Cmcm Sr₃Sn₂O₇(100)", "family": "metals on semiconductors and insulators", "design": {"substrate": "Sr3Sn2O7", "film": "HfGe2", "fit": 1}, "method": "One abrupt interface between two stoichiometric slabs in vacuum, at 0 K, with the film strained to the substrate. Indices are on the axes of each space group's standard setting. Each crystal was relaxed beforehand in r²SCAN+rVV10 in VASP. The learned potential PET-MAD ranked its faces and endings, and with D3 chose the arrangement, and but for magnetic metals and some other magnets set the film's thinning and inner displacements and each slab's far face, which DFT holds as they are. r²SCAN+rVV10 in our DFT code (PAW, 480 eV, dipole correction) relaxed up to 6 Å on each side of the interface, and the same atoms of each slab alone, for up to three pairs of endings. The values are those of the pair with the highest work of separation less the cost of its two cuts, which is the potential's less what the bare slabs gain in DFT. Band edges are those of the unstrained bulk crystals in HSE06, plus any spin–orbit shift from r²SCAN in VASP, lined up by the atoms' potentials in each slab's middle, and followed to the interface along any field there.", "check_against_measurements": {"summary": "The barriers were compared with published measurements on 249 pairs, whatever face was measured and with a pair's two barriers related by its measured gap, and were 0.45 eV off for electrons and 0.53 for holes (root mean square), with the largest misses on wide gaps. Their differences between two substrates under one metal beat predicting none, though for electrons only narrowly without the gaps of over 5 eV, but those between two metals on one substrate didn't: they were 0.44 eV off against 0.38, though 70% of those measured at 0.2 eV or more had the right sign. The works were compared with those of 62 pairs, mostly from liquid drops on ceramics or glass and then raised by 28% (the median by which the solid metals' calculated surface energies exceed their liquids' measured surface tensions), and were 0.76 J/m² too high on average, most of all on nitrides, SiC and diamond, and their differences were worse than predicting none (1.04 against 0.54 J/m²). The dipole is unchecked. Where two metals' barriers were calculated to differ by 0.65 eV or more, the measured difference was typically a third of that, so a ranking of metals is the calculation's, and may not hold in real contacts. The 25 electron barriers that were calculated at 0.6 eV or less, with 1.5 eV or more for holes, were 0.5 eV too low on average. About a fifth of the library was added after this comparison: most of its magnets, ordered alloys and semimetals, every crystal of over 24 atoms, and those with Pr, Nd or a noble gas. Eleven electron barriers with those metals, seven of them Cr's, were then 0.77 eV off, or 0.43 without Cr on BN, which was 2.2 eV too low. Three more were stopped unfinished.", "properties": {"electron barrier": {"bar": "missed, with an error in a change of substrate of 0.63 eV, against a bar of 0.40 and 1.31 for predicting no change", "least_change_taken_as_resolved": "0.65 eV"}, "hole barrier": {"bar": "missed, with an error in a change of substrate of 0.80 eV, against a bar of 0.40 and 1.71 for predicting no change", "least_change_taken_as_resolved": "0.8 eV"}}, "failed": {"a barrier's change between two metals on one substrate": "an error of 0.44 eV, against a bar of 0.40 and 0.38 for predicting no change", "work of separation": "an error in a change of 1.04 J/m², against a bar of 0.45 and 0.54 for predicting no change"}}, "known_limit": "Against measurements of liquid metals on crystals with a gap, this method's works of separation did worse than predicting no change. They are those of ideal, clean faces, and can be many times the measured ones, above all on diamond, SiC and nitrides. Our DFT code often warns that a k-mesh, which is shifted off Γ, lacks the crystal's symmetry. For 107 bulk crystals with that warning, the HSE06 gaps were within 0.1 eV of VASP's. Its effect on the slabs is untested.", "warnings": ["Nothing tests how far the two crystals would react in time, or whether this interface could be grown. Other faces, endings or oxygen contents can give very different values."], "caution": "Some of these results are doubtful; see the notes after them.", "substrate": {"formula": "Sr3Sn2O7", "space_group": "Cmcm", "lattice_lengths_A": [20.533, 5.791, 5.709], "face": "(100)", "cells_in_the_ending": 1, "outer_planes_before_relaxing": "Sr₂O₂, Sn₂O₂ at 1.9 Å, O₂ at 2.3 Å", "on_the_relaxed_bare_face": "each element's outermost atom lies at a depth of 0.0 Å for O, 0.2 Å for Sr and 2.0 Å for Sn", "hse06_gap_eV": 4.13, "r2scan_rvv10_gap_without_spin_orbit_coupling_eV": 3.16, "spin_orbit_coupling_included": true, "bare_ionisation_energy_eV": 5.34, "bare_electron_affinity_eV": 1.21}, "film": {"formula": "HfGe2", "space_group": "Cmcm", "lattice_lengths_A": [3.78, 14.938, 3.733], "face": "(010)", "cells_in_the_ending": 1, "outer_planes_before_relaxing": "Hf, Ge at 0.7 Å, Ge at 2.5 Å", "on_the_relaxed_bare_face": "each element's outermost atom lies at a depth of 0.0 Å for Ge and 1.0 Å for Hf", "note": "The lattice lengths are the unstrained crystal's, and the bare levels the strained film's.", "bare_work_function_eV": 4.49}, "fit": "5 cells of HfGe₂(010) on 2 of Sr₃Sn₂O₇(100), with [201] along [01-1], in 66.1 Å² and 156 atoms; the film is strained by −2.8% and −3.6% in the plane and +3.2% along its normal", "values": {"electron_barrier_eV": 0.27, "hole_barrier_eV": 3.86, "work_of_separation_J_per_m2": 1.02, "shortest_distance_across_A": 1.88, "interface_dipole_eV": 3.01}, "standard_errors": {}, "definitions": {"electron_barrier_eV": "The substrate's conduction edge less the Fermi level.", "hole_barrier_eV": "The Fermi level less the substrate's valence edge.", "work_of_separation_J_per_m2": "The energy to part the interface into two relaxed slabs, with the film still strained.", "shortest_distance_across_A": "The shortest distance between an atom of the substrate and one of the film.", "interface_dipole_eV": "How far joining raises the film's levels against the substrate's, from where a common vacuum level puts them."}, "search": ["the learned potential PET-MAD, with D3's dispersion, relaxed 32 placings of 2 pairs of endings, and has a work of separation of 1.10 J/m² for this one", "Sr₃Sn₂O₇ ends, before relaxing and in one cell of its face, in Sr₂O₂, Sn₂O₂ at 1.9 Å, O₂ at 2.3 Å", "HfGe₂ ends, before relaxing and in one cell of its face, in Hf, Ge at 0.7 Å, Ge at 2.5 Å"], "other_endings": ["in the same DFT with HfGe₂ ending in Ge₂, Hf at 2.2 Å, Ge at 2.9 Å, which ranks 0.11 J/m² behind: electron barrier 0.90 eV, hole barrier 3.23 eV, dipole +3.00 eV and work of separation 0.91 J/m², with a bare work function of 5.11 eV for HfGe₂ and Ge–O nearest across (its joined cell's furthest atom, of Ge, moved 1.06 Å)"], "bonding": "shortest distance across 1.88 Å (Hf–O, the film's atom first); contacts within 1.17 times their covalent radii and 0.7 Å of both atoms' shortest: Hf–O 3.0 per nm² at 1.88–1.93 Å, Ge–O 3.0 per nm² at 1.94–2.15 Å, Hf–Sr 6.0 per nm² at 3.58–4.02 Å", "structure": {"cell_A": [[5.709, 5.791, 0.0], [-5.709, 5.791, 0.0], [0.0, 0.0, 48.0]], "symbols": "O O Sr Sr O O Sn Sn O O Sr Sr O O O O Sn Sn O O Sr Sr O O O O Sr Sr O O Sn Sn O O Sr Sr O O O O Sn Sn O O Sr Sr O O O O Sr Sr O O Sn Sn O O Sr Sr O O O O Sn Sn O O Sr Sr O O O O Sr Sr O O Sn Sn O O Sr Sr O O O O Sn Sn O O Sr Sr O O Ge Ge Hf Ge Ge Hf Ge Ge Hf Ge Ge Hf Ge Ge Hf Ge Ge Hf Ge Ge Hf Ge Ge Hf Ge Ge Hf Ge Ge Hf Ge Ge Hf Ge Ge Hf Ge Ge Hf Ge Ge Hf Ge Ge Hf Ge Ge Hf Ge Ge Hf Ge Ge Hf Ge Ge Hf Ge Ge Hf", "substrate_atoms": 96, "positions_from_the_learned_potential_A": [[1.44, 1.78, 6.96], [-1.44, 9.8, 6.96], [1.43, 4.23, 7.19], [-1.44, 7.35, 7.18], [-2.86, 5.78, 8.72], [5.7, 5.8, 8.71], [-4.28, 7.23, 8.96], [4.28, 4.35, 8.96], [-2.85, 8.68, 9.28], [0.01, 2.9, 9.27], [-1.43, 7.26, 10.99], [1.43, 4.32, 10.99], [4.28, 4.74, 10.98], [-4.29, 6.84, 10.98], [2.85, 2.9, 12.7], [0.0, 2.9, 12.7], [4.28, 4.35, 13.0], [-4.28, 7.23, 13.0], [-2.85, 5.79, 13.24], [-0.0, 0.0, 13.24], [-1.43, 7.3, 14.81], [1.43, 4.28, 14.81], [-1.43, 9.82, 15.03], [1.43, 1.76, 15.03], [1.43, 4.65, 17.2], [-1.43, 6.93, 17.2], [-4.28, 7.18, 17.41], [4.28, 4.41, 17.41], [2.85, 2.9, 18.98], [0.0, 2.9, 18.98], [1.43, 4.34, 19.22], [-1.43, 7.24, 19.22], [-2.85, 5.79, 19.52], [-0.0, 0.0, 19.52], [4.3, 4.38, 21.17], [-4.25, 7.19, 21.19], [-1.49, 7.68, 21.26], [1.47, 3.91, 21.25], [2.99, 5.66, 23.16], [0.14, 5.92, 22.86], [-1.44, 7.24, 23.22], [1.41, 4.32, 23.22], [-2.95, 8.58, 23.63], [-0.13, 2.96, 23.53], [-1.46, 10.08, 25.12], [1.22, 1.65, 25.24], [-1.2, 6.81, 25.19], [1.2, 4.64, 25.23], [1.44, 7.57, 6.96], [-1.44, 4.01, 6.96], [1.43, 10.02, 7.19], [-1.44, 1.55, 7.18], [2.85, 5.78, 8.72], [-0.01, 5.8, 8.71], [1.43, 7.23, 8.96], [-1.43, 4.35, 8.96], [2.86, 8.68, 9.28], [0.01, 8.69, 9.27], [-1.43, 1.47, 10.99], [1.43, 10.12, 10.99], [-1.43, 4.74, 10.98], [1.42, 6.84, 10.98], [-2.85, 2.9, 12.7], [-0.0, 8.69, 12.7], [-1.43, 4.35, 13.0], [1.43, 7.23, 13.0], [2.85, 5.79, 13.24], [0.0, 5.79, 13.24], [-1.43, 1.51, 14.81], [1.43, 10.07, 14.81], [-1.43, 4.03, 15.03], [1.43, 7.55, 15.03], [-4.28, 4.65, 17.2], [4.28, 6.93, 17.2], [1.43, 7.18, 17.41], [-1.43, 4.41, 17.41], [-2.85, 2.9, 18.98], [0.0, 8.69, 18.98], [1.43, 10.13, 19.22], [-1.43, 1.45, 19.22], [2.85, 5.79, 19.52], [-0.0, 5.79, 19.52], [-1.39, 4.34, 21.16], [1.44, 7.26, 21.13], [-1.49, 1.79, 21.29], [1.38, 9.78, 21.3], [-2.71, 5.64, 23.0], [0.13, 0.14, 23.22], [4.26, 7.23, 23.29], [-4.27, 4.37, 23.31], [2.77, 8.61, 23.68], [-0.05, 8.81, 23.62], [-1.48, 4.37, 25.07], [1.32, 7.13, 24.99], [4.29, 6.81, 25.61], [-4.1, 4.93, 25.63], [-1.1, 2.39, 41.04], [2.33, 7.02, 41.0], [-2.81, 2.96, 38.71], [4.04, 6.44, 38.2], [-2.24, 4.7, 36.36], [-1.1, 2.38, 35.56], [4.04, 6.44, 33.38], [-2.81, 2.96, 33.37], [2.33, 7.05, 31.24], [-1.11, 2.34, 30.34], [-2.8, 2.96, 28.42], [-0.49, 4.31, 28.44], [3.47, 4.71, 41.04], [1.18, 3.55, 41.0], [1.75, 5.28, 38.71], [2.9, 2.96, 38.2], [2.33, 7.02, 36.36], [3.47, 4.7, 35.56], [2.9, 2.96, 33.38], [1.76, 5.28, 33.37], [1.2, 3.48, 31.21], [3.37, 4.83, 30.17], [1.75, 5.02, 27.16], [4.01, 6.5, 27.62], [-3.38, 7.02, 41.04], [0.04, 0.07, 41.0], [0.61, 1.8, 38.71], [-3.95, 5.28, 38.2], [1.19, 3.54, 36.36], [-3.38, 7.02, 35.56], [-3.95, 5.28, 33.38], [0.62, 1.8, 33.37], [0.04, 0.07, 31.2], [-3.28, 6.88, 30.19], [0.58, 1.77, 28.53], [-2.81, 8.73, 28.35], [1.18, 9.34, 41.04], [-1.1, 8.18, 41.0], [-0.53, 9.91, 38.71], [0.61, 7.59, 38.2], [0.05, 0.07, 36.36], [1.19, 9.33, 35.56], [0.62, 7.6, 33.38], [-0.52, 9.91, 33.37], [-1.11, 8.23, 31.21], [1.2, 9.37, 30.33], [-0.5, 9.93, 28.47], [-3.9, 5.21, 27.64], [0.04, 5.86, 41.04], [-2.24, 4.71, 41.0], [-1.67, 6.44, 38.71], [-0.53, 4.12, 38.2], [-1.1, 8.17, 36.36], [0.05, 5.86, 35.56], [-0.52, 4.12, 33.38], [-1.67, 6.44, 33.37], [-2.24, 4.66, 31.24], [0.04, 5.86, 30.41], [-1.64, 6.69, 27.11], [0.59, 7.41, 28.43]], "relaxed_positions_A": [[1.44, 1.78, 6.96], [-1.44, 9.8, 6.96], [1.43, 4.23, 7.19], [-1.44, 7.35, 7.18], [-2.86, 5.78, 8.72], [5.7, 5.8, 8.71], [-4.28, 7.23, 8.96], [4.28, 4.35, 8.96], [-2.85, 8.68, 9.28], [0.01, 2.9, 9.27], [-1.43, 7.26, 10.99], [1.43, 4.32, 10.99], [4.28, 4.74, 10.98], [-4.29, 6.84, 10.98], [2.85, 2.9, 12.7], [0.0, 2.9, 12.7], [4.28, 4.35, 13.0], [-4.28, 7.23, 13.0], [-2.85, 5.79, 13.24], [0.0, 0.0, 13.24], [-1.43, 7.3, 14.81], [1.43, 4.28, 14.81], [-1.43, 9.82, 15.03], [1.43, 1.76, 15.03], [1.43, 4.65, 17.2], [-1.43, 6.93, 17.2], [-4.28, 7.18, 17.41], [4.28, 4.41, 17.41], [2.85, 2.9, 18.98], [0.0, 2.9, 18.98], [1.43, 4.34, 19.22], [-1.43, 7.24, 19.22], [-2.85, 5.79, 19.52], [0.0, 0.0, 19.52], [4.34, 4.31, 21.23], [-4.18, 7.19, 21.26], [-1.45, 7.63, 21.22], [1.37, 3.93, 21.26], [3.11, 5.52, 23.08], [0.22, 5.97, 22.98], [-1.5, 7.18, 23.25], [1.39, 4.32, 23.3], [-3.12, 8.44, 23.55], [-0.26, 3.12, 23.66], [-1.58, 10.16, 25.15], [1.24, 1.56, 25.34], [-1.41, 6.68, 25.3], [1.55, 4.69, 25.34], [1.44, 7.57, 6.96], [-1.44, 4.01, 6.96], [1.43, 10.02, 7.19], [-1.44, 1.55, 7.18], [2.85, 5.78, 8.72], [-0.01, 5.8, 8.71], [1.43, 7.23, 8.96], [-1.43, 4.35, 8.96], [2.86, 8.68, 9.28], [0.01, 8.69, 9.27], [-1.43, 1.47, 10.99], [1.43, 10.12, 10.99], [-1.43, 4.74, 10.98], [1.42, 6.84, 10.98], [-2.85, 2.9, 12.7], [0.0, 8.69, 12.7], [-1.43, 4.35, 13.0], [1.43, 7.23, 13.0], [2.85, 5.79, 13.24], [0.0, 5.79, 13.24], [-1.43, 1.51, 14.81], [1.43, 10.07, 14.81], [-1.43, 4.03, 15.03], [1.43, 7.55, 15.03], [-4.28, 4.65, 17.2], [4.28, 6.93, 17.2], [1.43, 7.18, 17.41], [-1.43, 4.41, 17.41], [-2.85, 2.9, 18.98], [0.0, 8.69, 18.98], [1.43, 10.13, 19.22], [-1.43, 1.45, 19.22], [2.85, 5.79, 19.52], [0.0, 5.79, 19.52], [-1.33, 4.37, 21.21], [1.43, 7.26, 21.21], [-1.53, 1.87, 21.22], [1.32, 9.77, 21.28], [-2.63, 5.61, 22.87], [0.16, 0.32, 23.16], [4.27, 7.25, 23.19], [-4.32, 4.34, 23.35], [2.72, 8.34, 23.75], [-0.3, 8.74, 23.58], [-1.8, 4.27, 25.28], [1.12, 7.11, 25.09], [4.59, 6.72, 26.07], [-3.96, 5.23, 26.41], [-0.95, 2.55, 41.39], [2.47, 7.18, 41.36], [-2.67, 3.12, 39.06], [4.18, 6.59, 38.56], [-2.09, 4.86, 36.71], [-0.95, 2.54, 35.92], [4.19, 6.59, 33.74], [-2.66, 3.12, 33.73], [2.48, 7.18, 31.6], [-0.97, 2.53, 30.79], [-2.6, 3.07, 28.84], [-0.3, 4.52, 28.69], [3.61, 4.86, 41.39], [1.33, 3.71, 41.36], [1.9, 5.43, 39.06], [3.04, 3.12, 38.56], [2.47, 7.17, 36.71], [3.62, 4.86, 35.92], [3.05, 3.12, 33.74], [1.91, 5.44, 33.73], [1.36, 3.66, 31.56], [3.51, 4.96, 30.49], [1.92, 5.19, 27.4], [4.21, 6.57, 27.96], [-3.24, 7.18, 41.39], [0.19, 0.23, 41.36], [0.76, 1.96, 39.06], [-3.81, 5.43, 38.56], [1.33, 3.7, 36.71], [-3.23, 7.17, 35.92], [-3.8, 5.44, 33.74], [0.76, 1.96, 33.73], [0.19, 0.22, 31.54], [-3.14, 7.11, 30.6], [0.74, 1.99, 29.03], [-2.63, 8.87, 28.57], [1.33, 9.5, 41.39], [-0.95, 8.34, 41.36], [-0.38, 10.07, 39.06], [0.76, 7.75, 38.56], [0.19, 0.22, 36.71], [1.33, 9.49, 35.92], [0.76, 7.75, 33.74], [-0.38, 10.07, 33.73], [-0.96, 8.39, 31.55], [1.38, 9.48, 30.78], [-0.31, 10.02, 29.02], [-3.66, 5.45, 28.26], [0.19, 6.02, 41.39], [-2.1, 4.86, 41.36], [-1.52, 6.59, 39.06], [-0.38, 4.28, 38.56], [-0.95, 8.33, 36.71], [0.19, 6.01, 35.92], [-0.38, 4.28, 33.74], [-1.52, 6.59, 33.73], [-2.08, 4.84, 31.59], [0.19, 6.03, 30.69], [-1.43, 6.82, 27.24], [0.78, 7.5, 28.63]], "largest_force_eV_per_A": 0.076}, "notes_on_the_results": {"warnings": ["The joined cell has rearranged, moving an atom of O in Sr₃Sn₂O₇ by 1.3 Å and an atom of Ge in HfGe₂ by 1.8 Å, and another search could end elsewhere.", "The crystals have begun to react or mix, and the values include that. These atoms have lost at least half of their shortest bonds to their own crystal, and are bonded to the other: 2 O of Sr₃Sn₂O₇ (from Sn to Hf).", "Alone, the slab of HfGe₂ has rearranged, moving an atom of Ge by 1.6 Å, much as in the joined cell. Its bare levels are that slab's, and the work is measured against it."]}, "run_times": ["structure search with the learned potential PET-MAD and D3 (156 atoms): 372 s on 16 vCPUs (AMD EPYC).", "r²SCAN+rVV10 potentials and edges of a bulk crystal in our DFT code (24 atoms): 11 s on 16 vCPUs (AMD EPYC).", "HSE06 band edges of a bulk crystal in our DFT code (24 atoms): 8 s on 60 vCPUs (AMD EPYC).", "r²SCAN+rVV10 relaxation of a slab in our DFT code, 5 runs (60 to 156 atoms): 42 to 1,148 s each on 16 vCPUs (AMD EPYC).", "r²SCAN+rVV10 single point of a slab in our DFT code, 5 runs (60 to 156 atoms): 69 to 559 s each on 16 vCPUs (AMD EPYC, Intel Xeon)."]}